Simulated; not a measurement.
{"material": "Fdd2 PtF₄(100) on Fm-3m Li₂O(111)", "family": "junctions of semiconductors and insulators", "design": {"substrate": "Li2O", "film": "PtF4", "fit": 1}, "method": "One abrupt interface between two stoichiometric slabs in vacuum, at 0 K, with the film strained to the substrate. Indices are on the axes of each space group's standard setting. Each crystal was relaxed beforehand in r²SCAN+rVV10 in VASP. The learned potential PET-MAD ranked its faces and endings, and with D3 chose the arrangement, and but for magnetic metals and some other magnets set the film's thinning and inner displacements and each slab's far face, which DFT holds as they are. r²SCAN+rVV10 in our DFT code (PAW, 480 eV, dipole correction) relaxed up to 6 Å on each side of the interface, and the same atoms of each slab alone, for up to three pairs of endings. The values are those of the pair with the highest work of separation less the cost of its two cuts, which is the potential's less what the bare slabs gain in DFT. Band edges are those of the unstrained bulk crystals in HSE06, plus any spin–orbit shift from r²SCAN in VASP, lined up by the atoms' potentials in each slab's middle, and followed to the interface along any field there.", "check_against_measurements": {"summary": "The valence offsets were compared with published measurements on 103 pairs, whatever face was measured, and the conduction offsets on 40, many of them derived from measured gaps. They were 0.91 and 0.93 eV off (root mean square). Half of the valence offsets were within 0.38 eV, but 19 missed by over 1 eV, and the worst by 3.9 eV. Sorted afterwards, those with a face that is said to be made neutral by a partly filled plane, or with a warning of a field, did no better than predicting no change, and those with a gap of over 6 eV were about 1.2 eV off. The work and the dipole are unchecked. About a fifth of the library was added after this comparison: most of its magnets, ordered alloys and semimetals, every crystal of over 24 atoms, and those with Pr, Nd or a noble gas.", "properties": {"valence offset": {"bar": "missed, with a mean error in a change of 0.92 eV, against a bar of 0.35 and 1.76 for predicting no change", "least_change_taken_as_resolved": "0.95 eV"}, "conduction offset": {"bar": "missed, with a mean error in a change of 0.70 eV, against a bar of 0.35 and 1.42 for predicting no change", "least_change_taken_as_resolved": "0.95 eV"}}}, "known_limit": "Our DFT code often warns that a k-mesh, which is shifted off Γ, lacks the crystal's symmetry. For 107 bulk crystals with that warning, the HSE06 gaps were within 0.1 eV of VASP's. Its effect on the slabs is untested.", "warnings": ["Nothing tests how far the two crystals would react in time, or whether this interface could be grown. Other faces, endings or oxygen contents can give very different values."], "caution": "Some of these results are doubtful; see the notes after them.", "substrate": {"formula": "Li2O", "space_group": "Fm-3m", "lattice_lengths_A": [4.565, 4.565, 4.565], "face": "(111)", "cells_in_the_ending": 1, "outer_planes_before_relaxing": "Li, O at 0.7 Å, Li at 1.3 Å, Li at 2.6 Å", "on_the_relaxed_bare_face": "each element's outermost atom lies at a depth of 0.0 Å for Li and 0.6 Å for O", "hse06_gap_eV": 6.67, "r2scan_rvv10_gap_without_spin_orbit_coupling_eV": 5.72, "spin_orbit_coupling_included": false, "bare_ionisation_energy_eV": 4.97, "bare_electron_affinity_eV": -1.69}, "film": {"formula": "PtF4", "space_group": "Fdd2", "lattice_lengths_A": [9.236, 9.595, 5.534], "face": "(100)", "cells_in_the_ending": 1, "outer_planes_before_relaxing": "F₂, Pt at 1.2 Å, F₄ at 2.3 Å (the cut goes through a plane of F₄, and leaves it partly filled, with F₂)", "on_the_relaxed_bare_face": "each element's outermost atom lies at a depth of 0.0 Å for F and 1.3 Å for Pt", "note": "The lattice lengths are the unstrained crystal's, and the bare levels the strained film's.", "hse06_gap_eV": 3.3, "r2scan_rvv10_gap_without_spin_orbit_coupling_eV": 1.82, "spin_orbit_coupling_included": true, "bare_ionisation_energy_eV": 11.61, "bare_electron_affinity_eV": 8.3}, "fit": "1 cell of PtF₄(100) on 3 of Li₂O(111), with [011] along [1-21], in 27.1 Å² and 103 atoms; the film is strained by +1.0% and +0.9% in the plane and −0.7% along its normal", "values": {"valence_offset_eV": -1.0, "conduction_offset_eV": -4.37, "work_of_separation_J_per_m2": 1.28, "shortest_distance_across_A": 1.9, "interface_dipole_eV": 5.63, "alignment": "staggered (type II), with the lower conduction edge in PtF₄ and the higher valence edge in Li₂O"}, "standard_errors": {}, "definitions": {"valence_offset_eV": "The film's valence edge less the substrate's.", "conduction_offset_eV": "The film's conduction edge less the substrate's.", "work_of_separation_J_per_m2": "The energy to part the interface into two relaxed slabs, with the film still strained.", "shortest_distance_across_A": "The shortest distance between an atom of the substrate and one of the film.", "interface_dipole_eV": "How far joining raises the film's levels against the substrate's, from where a common vacuum level puts them."}, "search": ["the learned potential PET-MAD, with D3's dispersion, relaxed 32 placings, and has a work of separation of 1.66 J/m² for this one", "Li₂O ends, before relaxing and in one cell of its face, in Li, O at 0.7 Å, Li at 1.3 Å, Li at 2.6 Å", "PtF₄ ends, before relaxing and in one cell of its face, in F₂, Pt at 1.2 Å, F₄ at 2.3 Å (the cut goes through a plane of F₄, and leaves it partly filled, with F₂)"], "other_endings": [], "bonding": "shortest distance across 1.90 Å (F–Li, the film's atom first); contacts within 1.17 times their covalent radii and 0.7 Å of both atoms' shortest: F–Li 11.1 per nm² at 1.90–2.07 Å", "structure": {"cell_A": [[0.0, 5.591, 0.0], [-4.842, -2.795, 0.0], [0.0, 0.0, 50.4]], "symbols": "Li O Li Li O Li Li O Li Li O Li Li O Li Li O Li Li O Li Li O Li Li O Li Li O Li Li O Li Li O Li Li O Li Li O Li Li O Li Li O Li Li O Li Li O Li Li O Li Li O Li Li O Li F F Pt F F F F Pt F F F F Pt F F F F Pt F F F F Pt F F F F Pt F F F F Pt F F F F Pt F F", "substrate_atoms": 63, "positions_from_the_learned_potential_A": [[-3.23, 1.86, 6.57], [-4.84, 2.79, 7.19], [-1.61, 0.93, 7.85], [-4.84, 2.79, 9.16], [-1.61, 0.93, 9.82], [-3.23, 1.86, 10.47], [-1.61, 0.93, 11.77], [-3.23, 1.86, 12.43], [0.0, 5.59, 13.09], [-3.23, 1.86, 14.41], [0.0, 0.0, 15.07], [-1.61, 0.93, 15.73], [0.0, 0.0, 17.05], [-1.61, 0.93, 17.7], [-3.23, 1.86, 18.36], [-1.61, 0.94, 19.69], [-3.22, 1.87, 20.28], [-0.01, 0.01, 21.0], [-3.25, 1.86, 22.34], [-3.21, 0.02, 22.88], [-1.61, 0.94, 23.74], [-4.84, -0.93, 6.57], [-1.61, 2.79, 7.19], [-3.22, 3.73, 7.85], [-1.61, 2.79, 9.16], [-3.22, 3.73, 9.82], [-4.84, -0.93, 10.47], [-3.23, 3.73, 11.77], [-0.0, 1.86, 12.43], [-1.61, 2.8, 13.09], [-0.0, 1.86, 14.41], [-1.61, 2.8, 15.07], [-3.23, 3.73, 15.73], [-1.61, 2.8, 17.05], [-3.23, -1.86, 17.7], [-0.0, 1.86, 18.36], [-3.23, -1.86, 19.69], [-0.0, 1.87, 20.29], [-1.63, 2.8, 21.02], [-4.84, -0.9, 22.36], [-4.83, -2.79, 22.87], [-3.26, -1.86, 23.76], [-1.61, 4.66, 6.57], [-3.23, -0.0, 7.19], [-4.84, 0.93, 7.85], [-3.23, -0.0, 9.16], [-4.84, 0.93, 9.82], [-1.61, 4.66, 10.47], [-0.0, 3.73, 11.77], [-1.61, 4.66, 12.43], [-3.23, -0.0, 13.09], [-1.61, 4.66, 14.41], [-3.23, -0.0, 15.07], [-0.0, 3.73, 15.73], [-3.23, -0.0, 17.05], [-0.0, 3.73, 17.7], [-1.61, 4.66, 18.36], [-0.0, 3.73, 19.7], [-1.61, 4.66, 20.28], [-3.21, -0.0, 21.0], [-1.58, 4.65, 22.38], [-1.63, 2.8, 22.95], [-4.76, 0.91, 23.94], [-2.26, 3.04, 43.83], [-2.35, 0.34, 43.54], [-2.56, 1.86, 42.43], [-4.41, 1.88, 42.3], [-2.68, 3.58, 41.31], [-2.79, 0.56, 40.96], [-0.42, 1.88, 41.99], [-4.07, -0.91, 40.45], [-0.19, 0.44, 39.77], [-2.65, -0.88, 39.03], [-0.33, 3.21, 39.47], [-2.58, 1.93, 39.02], [-1.77, 3.28, 38.01], [-3.28, 3.3, 36.87], [-0.9, 4.75, 36.89], [-0.91, 1.96, 36.82], [-3.29, 0.49, 36.84], [-1.77, 0.48, 35.71], [-2.41, -0.89, 34.59], [-0.09, 0.51, 34.59], [-2.51, 1.9, 34.54], [-0.0, 3.31, 34.55], [-4.2, 1.88, 33.42], [-0.86, 4.7, 32.28], [-3.33, 3.35, 32.3], [-3.33, 0.56, 32.24], [-0.87, 1.89, 32.25], [-4.19, -0.92, 31.13], [-0.05, 0.53, 30.02], [-2.47, -0.94, 30.04], [-0.11, 3.18, 29.83], [-2.64, 1.86, 29.4], [-1.77, 3.37, 28.68], [-3.33, -1.67, 27.54], [-0.74, 4.99, 28.02], [-1.09, 2.25, 27.16], [-1.71, 0.14, 25.47], [-0.15, 0.56, 26.51], [-4.1, 1.87, 25.66], [-4.37, -1.05, 25.11]], "relaxed_positions_A": [[-3.23, 1.86, 6.57], [-4.84, 2.79, 7.19], [-1.61, 0.93, 7.85], [-4.84, 2.79, 9.16], [-1.61, 0.93, 9.82], [-3.23, 1.86, 10.47], [-1.61, 0.93, 11.77], [-3.23, 1.86, 12.43], [0.0, 5.59, 13.09], [-3.23, 1.86, 14.41], [0.0, 0.0, 15.07], [-1.61, 0.93, 15.73], [0.0, 0.0, 17.05], [-1.61, 0.93, 17.7], [-3.23, 1.86, 18.36], [-1.61, 0.94, 19.68], [-3.22, 1.87, 20.32], [-0.0, 0.01, 21.0], [-3.25, 1.87, 22.34], [-3.21, 0.02, 22.92], [-1.62, 0.93, 23.8], [-4.84, -0.93, 6.57], [-1.61, 2.79, 7.19], [-3.22, 3.73, 7.85], [-1.61, 2.79, 9.16], [-3.22, 3.73, 9.82], [-4.84, -0.93, 10.47], [-3.23, 3.73, 11.77], [0.0, 1.86, 12.43], [-1.61, 2.8, 13.09], [0.0, 1.86, 14.41], [-1.61, 2.8, 15.07], [-3.23, 3.73, 15.73], [-1.61, 2.8, 17.05], [-3.23, -1.86, 17.7], [0.0, 1.86, 18.36], [-3.23, -1.86, 19.68], [-0.0, 1.87, 20.33], [-1.62, 2.8, 21.02], [-4.85, -0.9, 22.36], [-4.84, -2.8, 22.9], [-3.24, -1.84, 23.82], [-1.61, 4.66, 6.57], [-3.23, -0.0, 7.19], [-4.84, 0.93, 7.85], [-3.23, -0.0, 9.16], [-4.84, 0.93, 9.82], [-1.61, 4.66, 10.47], [0.0, 3.73, 11.77], [-1.61, 4.66, 12.43], [-3.23, 0.0, 13.09], [-1.61, 4.66, 14.41], [-3.23, 0.0, 15.07], [0.0, 3.73, 15.73], [-3.23, 0.0, 17.05], [0.0, 3.73, 17.7], [-1.61, 4.66, 18.36], [-0.0, 3.73, 19.69], [-1.61, 4.66, 20.32], [-3.22, -0.0, 21.0], [-1.58, 4.64, 22.37], [-1.63, 2.8, 22.99], [-4.76, 0.91, 24.01], [-2.24, 3.04, 43.86], [-2.33, 0.34, 43.56], [-2.53, 1.86, 42.46], [-4.39, 1.88, 42.32], [-2.66, 3.58, 41.33], [-2.76, 0.57, 40.98], [-0.4, 1.88, 42.01], [-4.05, -0.91, 40.47], [-0.17, 0.44, 39.79], [-2.62, -0.87, 39.05], [-0.31, 3.21, 39.49], [-2.55, 1.93, 39.04], [-1.75, 3.28, 38.03], [-3.26, 3.3, 36.89], [-0.88, 4.75, 36.91], [-0.89, 1.96, 36.85], [-3.27, 0.49, 36.86], [-1.74, 0.48, 35.74], [-2.39, -0.89, 34.61], [-0.06, 0.52, 34.61], [-2.48, 1.9, 34.57], [0.02, 3.31, 34.57], [-4.17, 1.88, 33.44], [-0.84, 4.7, 32.3], [-3.3, 3.35, 32.33], [-3.31, 0.57, 32.26], [-0.84, 1.89, 32.27], [-4.16, -0.92, 31.15], [-0.01, 0.54, 30.04], [-2.47, -0.91, 30.06], [-0.08, 3.19, 29.89], [-2.63, 1.86, 29.44], [-1.77, 3.37, 28.71], [-3.37, -1.68, 27.53], [-0.76, 4.99, 28.05], [-1.1, 2.22, 27.18], [-1.74, 0.1, 25.51], [-0.17, 0.55, 26.54], [-4.11, 1.85, 25.74], [-4.4, -1.07, 25.14]], "largest_force_eV_per_A": 0.024}, "notes_on_the_results": {"warnings": ["The slab of PtF₄ carries a field, by which its levels are put 0.19 eV higher at the interface than in its middle. The values are less sure for that.", "Alone, the slab of PtF₄ has states deep in its gap, as a face that isn't fully reconstructed does. Its bare levels, the dipole and the work may therefore be far from a real surface's, and so may the line-up where the crystals hardly bond.", "The joined cell has next to no gap in r²SCAN, so the offsets depend on how the states there are filled.", "The joined cell has rearranged, moving an atom of F in PtF₄ by 3.1 Å, and another search could end elsewhere.", "Alone, the slab of PtF₄ has rearranged, moving an atom of F by 2.2 Å, much as in the joined cell. Its bare levels are that slab's, and the work is measured against it.", "In the joined cell, through much of the slab of PtF₄, some distances between neighbours have changed by about 0.4 Å beyond any strain, so it may no longer have the structure that is named."]}, "run_times": ["structure search with the learned potential PET-MAD and D3 (103 atoms): 247 s on 16 vCPUs (AMD EPYC).", "r²SCAN+rVV10 potentials and edges of a bulk crystal in our DFT code, 2 runs (3 to 10 atoms): 4 to 12 s each on 16 vCPUs (AMD EPYC).", "HSE06 band edges of a bulk crystal in our DFT code, 2 runs (3 to 10 atoms): 4 to 19 s each on 16 vCPUs (AMD EPYC).", "r²SCAN+rVV10 relaxation of a slab in our DFT code, 3 runs (40 to 103 atoms): 31 to 349 s each on 16 vCPUs (AMD EPYC, Intel Xeon).", "r²SCAN+rVV10 single point of a slab in our DFT code, 3 runs (40 to 103 atoms): 40 to 240 s each on 16 vCPUs (AMD EPYC, Intel Xeon)."]}